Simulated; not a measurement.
{"series": "Adsorption of InMe3 on anatase TiO₂(001)", "what_changes": "how the surface is ended", "about": "These values are gathered from the members' own records, and the series may have further members that aren't given here. A pair of members is compared in the methods that have both. The methods disagree on it if two put it in opposite orders, each by more than any stated margin, and it's otherwise too close to tell if one is within that margin. Signs are counted likewise. A percentage is null where the mean size is within the margin. Agreement between methods doesn't show that they're right.", "quantities": [{"quantity": "adsorption energy, in eV", "methods_and_checks": ["Plane-wave PAW DFT, with one adsorbate in a periodic slab's cell. A learned potential proposed the poses, r²SCAN+rVV10 relaxed the best, and the other functionals took its lowest structure, which they relaxed again on metals and left as it was elsewhere, so another form may be lower in them. Each value is for the lowest structure found in which the adsorbate stays whole, counted from the clean slab and the free adsorbate, and is negative for binding. A member that reacted in every start, or in effect in its lowest structure, is missing. Reactions weren't searched for and no barrier was calculated, so a member with no remark on a lower product may be only metastable too. Members can also differ in their cell, as each one's coverage shows, and unlike surfaces in their slab's thickness and in how fully they're ended."], "members": [{"member": "bare anatase TiO₂(001)", "note": "0.8 per nm²; C bonded to the surface's Ti at 2.15 Å, with 1 In–C bond much stretched, with 1 Ti–O bond of the slab opened; counted from a metastable form of the clean slab; the search also met a lower product of a reaction, at -2.66 eV in r²SCAN+rVV10; its class is unchecked against measurements; its own record has a doubt", "r²SCAN+rVV10": -1.91, "rev-vdW-DF2": -1.55, "RPBE-D3": -1.57, "HSE06-D3": -2.09, "ωB97M-V": -1.85}, {"member": "fluorinated anatase TiO₂(001), with 4.7 terminal F per nm²", "note": "0.8 per nm²; C bonded to the surface's Ti at 2.15 Å, with 1 Ti–F bond of the slab opened; its class is unchecked against measurements", "r²SCAN+rVV10": -1.19, "rev-vdW-DF2": -0.85, "RPBE-D3": -0.73, "HSE06-D3": -1.04, "ωB97M-V": -1.08}, {"member": "hydroxylated anatase TiO₂(001), with 4.7 terminal OH per nm²", "note": "0.8 per nm²; In bonded to the surface's O at 2.35 Å; its class is unchecked against measurements", "r²SCAN+rVV10": -0.98, "rev-vdW-DF2": -0.77, "RPBE-D3": -0.8, "HSE06-D3": -1.06, "ωB97M-V": -0.97}], "agreement": {"margin": 0.05, "all methods": {"on_each_member's_sign": {"agree": 3, "disagree": 0}, "on_each_pair's_order": {"agree": 2, "disagree": 1}}, "rev-vdW-DF2 against r²SCAN+rVV10": {"on_each_member's_sign": {"agree": 3, "disagree": 0}, "on_each_pair's_order": {"agree": 3, "disagree": 0}, "mean_difference": 0.303, "mean_absolute_difference_as_percent_of_the_mean_size": 22.3, "mean_absolute_difference_in_changes_between_members_as_percent_of_their_mean_size": 16.1}, "RPBE-D3 against r²SCAN+rVV10": {"on_each_member's_sign": {"agree": 3, "disagree": 0}, "on_each_pair's_order": {"agree": 2, "disagree": 1}, "mean_difference": 0.327, "mean_absolute_difference_as_percent_of_the_mean_size": 24.0, "mean_absolute_difference_in_changes_between_members_as_percent_of_their_mean_size": 30.1}, "HSE06-D3 against r²SCAN+rVV10": {"on_each_member's_sign": {"agree": 3, "disagree": 0}, "on_each_pair's_order": {"agree": 2, "disagree": 0, "too_close_to_tell": 1}, "mean_difference": -0.0367, "mean_absolute_difference_as_percent_of_the_mean_size": 10.0, "mean_absolute_difference_in_changes_between_members_as_percent_of_their_mean_size": 35.5}, "ωB97M-V against r²SCAN+rVV10": {"on_each_member's_sign": {"agree": 3, "disagree": 0}, "on_each_pair's_order": {"agree": 3, "disagree": 0}, "mean_difference": 0.06, "mean_absolute_difference_as_percent_of_the_mean_size": 4.4, "mean_absolute_difference_in_changes_between_members_as_percent_of_their_mean_size": 10.8}}}]}